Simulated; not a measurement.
{"material": "WAlB", "structure_type": "MoAlB type", "space_group": "Cmcm (63)", "method": "Plane-wave PAW DFT, on a perfect, fully ordered crystal. r²SCAN, PBEsol and RPBE each relaxed it at 0 K within its space group, and searched its primitive cell for a lower electronic or magnetic state. Each keeps its own lattice. The main method is r²SCAN, whose lattice and moments any further method takes, with no such search. Spin–orbit coupling is left out unless it's named. The values are thermal means at 295 K over the interpolated bands' Fermi surface, of both spins. ρλ is the resistivity times the mean free path if every state has the same path, and at equal specularity and reflection a lower one usually means that walls and grain boundaries cost less. Its mean is that of the mean conductivity. The ballistic conductance is per area of the named plane. Sheets are counted in the double-zone scheme where the space group sticks bands together. These values have no lab check of their own.", "conventional_cell_by_method": {"r²SCAN": {"a_A": 3.2034, "b_A": 13.911, "c_A": 3.1062}, "PBEsol": {"a_A": 3.1933, "b_A": 13.9079, "c_A": 3.1022}, "RPBE": {"a_A": 3.2387, "b_A": 14.0601, "c_A": 3.1352}}, "primitive_cell_in_r²SCAN": {"vectors_A": [[1.6017, -6.9555, 0.0], [1.6017, 6.9555, 0.0], [0.0, 0.0, 3.1062]], "fractional_sites": [["Al", 0.6999, 0.3001, 0.25], ["Al", 0.3001, 0.6999, 0.75], ["B", 0.5345, 0.4655, 0.25], ["B", 0.4655, 0.5345, 0.75], ["W", 0.0902, 0.9098, 0.75], ["W", 0.9098, 0.0902, 0.25]]}, "by_method": {"r²SCAN": {"rho_lambda_1e-16_ohm_m2": {"along a": 14.1, "along b": 53.1, "along c": 24.1, "mean": 22.9}, "ballistic_conductance_1e15_S_m2": {"(001)": 0.313, "(100)": 0.442, "(010)": 0.194, "(110)": 0.433, "(101)": 0.38, "(011)": 0.308, "(111)": 0.377, "mean over all planes": 0.328}, "area_of_both_spins_per_A2": 13.4, "mean_speed_1e5_m_s": 5.71, "states_per_eV_and_atom": 0.184}, "PBEsol": {"rho_lambda_1e-16_ohm_m2": {"along a": 13.6, "along b": 50.1, "along c": 22.9, "mean": 21.9}, "ballistic_conductance_1e15_S_m2": {"(001)": 0.33, "(100)": 0.458, "(010)": 0.203, "(110)": 0.449, "(101)": 0.397, "(011)": 0.325, "(111)": 0.394, "mean over all planes": 0.342}, "area_of_both_spins_per_A2": 14.0, "mean_speed_1e5_m_s": 5.55, "states_per_eV_and_atom": 0.194}, "RPBE": {"rho_lambda_1e-16_ohm_m2": {"along a": 14.2, "along b": 52.3, "along c": 23.6, "mean": 22.7}, "ballistic_conductance_1e15_S_m2": {"(001)": 0.319, "(100)": 0.442, "(010)": 0.197, "(110)": 0.433, "(101)": 0.382, "(011)": 0.314, "(111)": 0.379, "mean over all planes": 0.33}, "area_of_both_spins_per_A2": 13.5, "mean_speed_1e5_m_s": 5.38, "states_per_eV_and_atom": 0.201}, "r²SCAN with spin–orbit coupling": {"rho_lambda_1e-16_ohm_m2": {"along a": 15.8, "along b": 60.0, "along c": 27.0, "mean": 25.7}, "ballistic_conductance_1e15_S_m2": {"(001)": 0.278, "(100)": 0.394, "(010)": 0.173, "(110)": 0.386, "(101)": 0.341, "(011)": 0.274, "(111)": 0.337, "mean over all planes": 0.292}, "area_of_both_spins_per_A2": 11.9, "mean_speed_1e5_m_s": 5.29, "states_per_eV_and_atom": 0.181}, "LAK": {"rho_lambda_1e-16_ohm_m2": {"along a": 14.5, "along b": 53.9, "along c": 24.4, "mean": 23.3}, "ballistic_conductance_1e15_S_m2": {"(001)": 0.309, "(100)": 0.432, "(010)": 0.192, "(110)": 0.423, "(101)": 0.373, "(011)": 0.304, "(111)": 0.37, "mean over all planes": 0.322}, "area_of_both_spins_per_A2": 13.1, "mean_speed_1e5_m_s": 5.81, "states_per_eV_and_atom": 0.178}, "TASK": {"rho_lambda_1e-16_ohm_m2": {"along a": 14.3, "along b": 57.4, "along c": 25.5, "mean": 23.7}, "ballistic_conductance_1e15_S_m2": {"(001)": 0.299, "(100)": 0.434, "(010)": 0.184, "(110)": 0.425, "(101)": 0.368, "(011)": 0.294, "(111)": 0.365, "mean over all planes": 0.316}, "area_of_both_spins_per_A2": 12.9, "mean_speed_1e5_m_s": 5.94, "states_per_eV_and_atom": 0.176}, "HSE06": {"rho_lambda_1e-16_ohm_m2": {"along a": 14.6, "along b": 65.8, "along c": 25.0, "mean": 24.3}, "ballistic_conductance_1e15_S_m2": {"(001)": 0.3, "(100)": 0.427, "(010)": 0.172, "(110)": 0.418, "(101)": 0.362, "(011)": 0.295, "(111)": 0.359, "mean over all planes": 0.309}, "area_of_both_spins_per_A2": 12.6, "mean_speed_1e5_m_s": 6.37, "states_per_eV_and_atom": 0.157}}, "mean_rho_lambda": {"range_across_methods_as_percent_of_their_mean": 16.0, "over_copper's_in_the_same_functional": {"r²SCAN": 3.48, "PBEsol": 3.36, "RPBE": 3.28, "r²SCAN with spin–orbit coupling": 3.9, "LAK": 3.54, "TASK": 3.61, "HSE06": 3.68}}, "sheets_in_r²SCAN_at_0_K_with_at_least_1_percent_of_the_area": [{"copies": 1, "form": "open", "percent_of_the_area": 63.0, "mean_speed_1e5_m_s": 5.2}, {"copies": 1, "form": "open", "percent_of_the_area": 21.0, "mean_speed_1e5_m_s": 7.27}, {"copies": 1, "form": "open", "percent_of_the_area": 7.5, "mean_speed_1e5_m_s": 6.27}, {"copies": 2, "form": "closed, around holes", "percent_of_the_area": 5.0, "mean_speed_1e5_m_s": 5.05}, {"copies": 2, "form": "closed, around electrons", "percent_of_the_area": 1.8, "mean_speed_1e5_m_s": 2.65}, {"copies": 2, "form": "closed, around electrons", "percent_of_the_area": 1.3, "mean_speed_1e5_m_s": 5.1}], "percent_of_the_projected_states_within_0.1_eV_of_the_Fermi_level_in_r²SCAN": {"Al s": 2, "Al p": 14, "Al d": 1, "B p": 9, "W d": 72}, "run_times": ["r²SCAN relaxation of the crystal, with a search for lower electronic states, in the DFT code (6 atoms): 145 s on 32 vCPUs (AMD EPYC).", "PBEsol relaxation of the crystal, with a search for lower electronic states, in the DFT code (6 atoms): 108 s on 32 vCPUs (AMD EPYC).", "RPBE relaxation of the crystal, with a search for lower electronic states, in the DFT code (6 atoms): 55 s on 32 vCPUs (AMD EPYC).", "r²SCAN Fermi surface, in the DFT code (6 atoms): 59 s on 16 vCPUs (Intel Xeon).", "PBEsol Fermi surface, in the DFT code (6 atoms): 21 s on 16 vCPUs (AMD EPYC).", "RPBE Fermi surface, in the DFT code (6 atoms): 19 s on 16 vCPUs (AMD EPYC).", "r²SCAN with spin–orbit coupling Fermi surface, in the DFT code (6 atoms): 76 s on 16 vCPUs (AMD EPYC).", "LAK Fermi surface, in the DFT code (6 atoms): 28 s on 16 vCPUs (AMD EPYC).", "TASK Fermi surface, in the DFT code (6 atoms): 25 s on 16 vCPUs (AMD EPYC).", "HSE06 Fermi surface, in the DFT code (6 atoms): 72 s on 16 vCPUs (AMD EPYC)."]}